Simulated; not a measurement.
{"formula": "Sr5Sb3F", "space_group": "I4/mcm", "property": "surface energy and band edges", "of": {"face": "(1 0 1)", "termination": "half a plane of Sr, with Sb at 1.13 Å beneath it as cut"}, "method": {"name": "r²SCAN+rVV10 on a slab", "program": "dft"}, "notes": ["The cut leaves half of one plane on each side, and a face that ends in a whole plane can have very different values.", "The slab is bare and stoichiometric. A learned potential (PET-OMat) chose its cut and starting positions, from which r²SCAN+rVV10 relaxed it, with its middle held.", "The values leave out spin–orbit coupling.", "The remaining notes are on the crystal's structure and ground state.", "Without spin–orbit coupling, a narrow gap in r²SCAN+rVV10 of a compound of Sb, Te, Hg or Tl can be too wide as well as too narrow.", "With spin–orbit coupling a gap in r²SCAN+rVV10 is usually too narrow, so it needn't be nearer the real one than the gap without."], "caution": "Some of these results are doubtful; see the notes after them.", "structure": {"cell": {"a": 8.93, "c": 14.608}, "sites": [["Sr", "4c", 0, 0, 0], ["Sr", "16l", 0.1497, 0.6497, 0.1412], ["Sb", "4a", 0, 0, 0.25], ["Sb", "8h", 0.3454, 0.8454, 0], ["F", "4b", 0, 0.5, 0.25]], "relaxed_in": "r²SCAN+rVV10", "starting_structure": "a guess, made by putting other elements into another crystal's structure, and relaxing or resizing it with learned potentials", "slab": {"atoms": 108, "thickness_A": 22.9, "surface_cell": {"a": 9.65, "b": 15.9, "gamma": 95.0}}}, "values": {"surface_energy_J_per_m2": null, "ionisation_energy_eV": null, "electron_affinity_eV": null}, "ground_state": {"method": "r²SCAN+rVV10", "program": "dft", "energy_above_hull_meV_per_atom": 0, "magnetic_order": "none"}, "notes_on_the_results": {"notes": ["More than 3.5 Å below the face, neighbouring atoms move 0.6 Å against each other as the slab relaxes, so it may no longer be a piece of this crystal. So its figures are unreliable, and none is given as a value.", "The cut breaks 14.4 Sr–Sb (3.38 to 3.75 Å) and 2.6 Sr–F (2.47 Å) bonds per nm², besides 7.8 Sr–Sr (3.78 to 3.98 Å) contacts, for the two new faces together."], "on_the_method": {"known_error": "None applies, since it gives no value."}}, "run_times": {"this_property": ["The learned potential PET-OMat, first guess at the structure, which DFT may not use (18 atoms): 7 s on 4 vCPUs (AMD EPYC).", "The learned potential PET-OMat, screening and relaxations of candidate slabs, 3 runs (at most 128 atoms): from 42 s (1 face) to 8.1 min (13 faces) on 16 vCPUs (AMD EPYC), summing to 10 min.", "r²SCAN+rVV10 relaxation in a fixed cell, 10 runs (cell with vacuum): from 25 s (36 atoms, 9 k-points, 5 steps) to 6.3 min (108 atoms, 6 k-points, 7 steps) on 16 vCPUs, summing to 22 min.", "r²SCAN+rVV10 single point, 18 runs: from 13 s (36 atoms, 4 k-points, cell with vacuum) to 4.5 min (90 atoms, 30 k-points, cell with vacuum) on 16 vCPUs, summing to 23 min.", "r²SCAN+rVV10 single point, 2 runs (18 atoms): 26 s (80 k-points) and 31 s (72 k-points) on 4 vCPUs (AMD EPYC).", "r²SCAN+rVV10 single point with band energies, 5 runs (cell with vacuum): from 1.7 min (54 atoms, 16 k-points, bands at 20 k-points) to 8.8 min (108 atoms, 6 k-points, bands at 14 k-points) on 16 vCPUs, summing to 24 min.", "r²SCAN+rVV10 single point with band energies, 2 runs (18 atoms, bands at 1 k-point): 10 s (3×3×3 k-mesh) and 12 s (32 k-points) on 4 vCPUs (AMD EPYC).", "HSE06 single point with band energies (18 atoms, 3×3×3 k-mesh, bands at 4 k-points): 24 s on 16 vCPUs (AMD EPYC).", "HSE06 single point, 4 runs (4 k-points, cell with vacuum): from 60 s (36 atoms) to 7.6 min (72 atoms) on 16 vCPUs (AMD EPYC), summing to 15 min.", "Together these used 25 vCPU-hours.", "These runs were for 5 cuts of its faces together."]}}